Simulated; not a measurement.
{"title": "Au dissolved in Ti₂AlC", "series": ["Au in conducting carbides, between the sites", "Au in conducting carbides, on a metal's site", "Au in conducting carbides, on a non-metal's site", "Guests in Ti₂AlC, between the sites", "Guests in Ti₂AlC, on the Al site", "Guests in Ti₂AlC, on the C site", "Guests in Ti₂AlC, on the Ti site"], "method": "Plane-wave PAW DFT in our DFT code, in a neutral periodic cell of the ideal crystal, of fixed size, at 0 K, with no zero-point energy or spin–orbit coupling. The learned potential PET-OMat-S 1.0 proposed starting structures, and gives none of the values. r²SCAN relaxed them with quicker settings: a 2×2×2 k-mesh, a smearing of 0.2 eV, coarser grids, larger cores for a host's late metals, and plane waves that fade out around 390 eV. r²SCAN's energies are single points at those structures, on a 6×6×5 mesh (interpolated from a coarser one) with that cutoff at 450 eV and a search for lower electronic and magnetic states, and are extrapolated from a smearing of 0.1 eV to none. PBEsol, RPBE and optB86b-vdW gave single points on the coarse mesh, with spin only where r²SCAN has moments and with those structures stretched to each one's own lattice, and take r²SCAN's correction for the mesh.", "definitions": "A solution energy is that of putting one guest atom in the crystal, and is positive where that costs energy. The guest comes from face-centred cubic Au. A removed host atom joins its own pure element (hexagonal close-packed Ti; face-centred cubic Al; diamond), so energies for different sites aren't for one equilibrium. A relaxation volume is by how much the defect would swell the crystal at a fixed shape (which the bulk modulus also assumes), from the cell's pressure. The strain energy is roughly what that swelling would take off the solution energy, and hasn't been taken off.", "known_errors": "These solution energies haven't been checked against measurements. In tests, a final mesh 1.6 times as dense moved 9 solution energies by 0.03 eV on average (0.9% of their size, and 0.06 eV at most). Cells of twice the size moved 15 solution energies by 0.05 eV on average (1.4% of their size, and 0.19 eV at most). VASP in our DFT code's place moved 9 solution energies by 0.01 eV on average (0.3% of their size, and 0.03 eV at most).", "host": {"name": "Ti₂AlC", "structure": "layered MAX phase", "space_group": "P6_3/mmc (194)", "r²SCAN lattice constants, Å": [3.055, 3.055, 13.717], "r²SCAN bulk modulus, GPa": 147, "supercell": "128 sites, at least 12.22 Å from their images", "formation energy, eV per atom": {"r²SCAN": -0.83, "PBEsol": -0.77, "RPBE": -0.74, "optB86b-vdW": -0.77}, "r²SCAN mean Bader charges, e": {"Ti": 1.45, "Al": -0.82, "C": -2.07}}, "sites": {"on the Ti site": {"solution energy, eV": {"against pure Ti": {"r²SCAN": 3.22, "PBEsol": 3.09, "RPBE": 3.04, "optB86b-vdW": 3.04}}, "agreement": "r²SCAN, PBEsol, RPBE and optB86b-vdW put it from 3.04 to 3.22 eV, a spread of 6% of r²SCAN's value.", "in r²SCAN": {"guest's nearest atoms' distances, Å": {"C": [2.46, 2.46, 2.47], "Al": [2.64, 2.64, 2.64], "Ti": [3.08, 3.08, 3.09, 3.09, 3.09, 3.09]}, "guest's Bader charge, e": -1.36, "guest's Bader volume, Å³": 24.7, "guest's moment, μB": 0.0, "relaxation volume, Å³": 0.4, "those distances in the perfect crystal, Å": {"C": [2.1, 2.1, 2.1]}, "guest's distance from the site, Å": 0.43, "largest move of a host atom, Å": 0.1, "strain energy of the fixed cell, eV": 0.0, "atoms around the guest (x y z from it, Å)": "C -1.59 -0.91 1.64; C 1.59 -0.91 1.64; C 0.00 1.84 1.64; Al -1.60 0.92 -1.89; Al 1.60 0.92 -1.89; Al 0.00 -1.85 -1.89; Ti -1.54 -2.64 0.44; Ti 1.54 -2.64 0.44; Ti 3.06 -0.01 0.44; Ti -3.06 -0.01 0.44; Ti 1.52 2.66 0.44; Ti -1.52 2.66 0.44; Ti 0.00 -1.73 2.70; Ti -1.50 0.87 2.70; Ti 1.50 0.87 2.70"}}, "on the Al site": {"solution energy, eV": {"against pure Al": {"r²SCAN": 0.35, "PBEsol": 0.28, "RPBE": 0.3, "optB86b-vdW": 0.3}}, "agreement": "r²SCAN, PBEsol, RPBE and optB86b-vdW put it from 0.28 to 0.35 eV, a spread of 20% of r²SCAN's value.", "in r²SCAN": {"guest's nearest atoms' distances, Å": {"Ti": [2.89, 2.89, 2.89, 2.89, 2.89, 2.89], "Al": [3.02, 3.02, 3.02, 3.02, 3.03, 3.03]}, "guest's Bader charge, e": -1.95, "guest's Bader volume, Å³": 28.3, "guest's moment, μB": 0.0, "relaxation volume, Å³": 0.9, "those distances in the perfect crystal, Å": {"Ti": [2.89, 2.89, 2.89, 2.89, 2.89, 2.89], "Al": [3.05, 3.05, 3.05, 3.05, 3.05, 3.05]}, "guest's distance from the site, Å": 0.01, "largest move of a host atom, Å": 0.04, "strain energy of the fixed cell, eV": 0.0, "atoms around the guest (x y z from it, Å)": "Ti 1.52 -0.87 2.30; Ti 1.52 -0.87 -2.30; Ti -1.52 -0.87 -2.30; Ti -1.52 -0.87 2.30; Ti 0.00 1.76 -2.29; Ti 0.00 1.76 2.29; Al -3.02 0.03 0.00; Al 1.49 -2.63 0.00; Al -1.49 -2.63 0.00; Al 3.02 0.03 0.00; Al 1.53 2.62 0.00; Al -1.53 2.62 0.00"}}, "on the C site": {"solution energy, eV": {"against pure C": {"r²SCAN": 6.46, "PBEsol": 6.12, "RPBE": 5.96, "optB86b-vdW": 6.12}}, "agreement": "r²SCAN, PBEsol, RPBE and optB86b-vdW put it from 5.96 to 6.46 eV, a spread of 8% of r²SCAN's value.", "in r²SCAN": {"guest's nearest atoms' distances, Å": {"Ti": [2.32, 2.32, 2.32], "Al": [2.7, 2.7, 2.7]}, "guest's Bader charge, e": -2.42, "guest's Bader volume, Å³": 27.3, "guest's moment, μB": 0.0, "relaxation volume, Å³": 23.1, "those distances in the perfect crystal, Å": {"Ti": [2.1, 2.1, 2.1, 2.1, 2.1, 2.1]}, "guest's distance from the site, Å": 1.52, "largest move of a host atom, Å": 0.55, "strain energy of the fixed cell, eV": 0.14, "atoms around the guest (x y z from it, Å)": "Ti -2.00 1.15 0.26; Ti 2.00 1.15 0.26; Ti 0.00 -2.30 0.26; Al 0.00 1.84 -1.97; Al -1.59 -0.93 -1.97; Al 1.59 -0.93 -1.97; Ti 0.00 1.76 2.63; Ti 1.53 -0.89 2.62; Ti -1.53 -0.89 2.62; C -1.55 2.67 1.54; C 1.55 2.67 1.54; C -3.09 0.00 1.54; C 3.09 0.00 1.54; C -1.54 -2.69 1.54; C 1.54 -2.69 1.54"}}, "added, as an interstitial": {"solution energy, eV": {"r²SCAN": 0.11, "PBEsol": 0.16, "RPBE": 0.24, "optB86b-vdW": 0.19}, "agreement": "r²SCAN, PBEsol, RPBE and optB86b-vdW put it from 0.11 to 0.24 eV, a spread of 118% of r²SCAN's value.", "in r²SCAN": {"form": "The guest lies off the sites, 1.75 Å from the nearest.", "guest's nearest atoms' distances, Å": {"Al": [2.35, 2.36, 2.36], "Ti": [2.87, 2.87, 2.88, 2.89, 2.89, 2.89]}, "guest's Bader charge, e": -2.96, "guest's Bader volume, Å³": 30.2, "guest's moment, μB": 0.0, "relaxation volume, Å³": 15.4, "atoms around the guest (x y z from it, Å)": "Al 0.33 -2.33 0.00; Al -2.17 0.92 0.00; Al 1.82 1.50 0.00; Ti 1.52 -0.87 2.27; Ti 1.52 -0.87 -2.27; Ti -1.55 -0.88 2.27; Ti -0.03 1.78 2.27; Ti -1.55 -0.88 -2.27; Ti -0.03 1.78 -2.27; C -0.02 0.01 3.42; C -0.02 0.01 -3.42", "strain energy of the fixed cell, eV": 0.06}}}, "run_times": ["r²SCAN relaxation of the perfect supercell, in our DFT code (128 atoms): 74 s on 16 vCPUs (AMD EPYC).", "r²SCAN single points at the full cutoff, on the fine mesh with a search for lower electronic states, and on the coarse mesh, in our DFT code, 8 runs (128 to 129 atoms): 387 to 1,215 s each on 32 vCPUs (AMD EPYC, Intel Xeon).", "single points in PBEsol, RPBE, optB86b-vdW, in our DFT code, 5 runs (128 to 129 atoms): 131 to 1,750 s each on 8 vCPUs (AMD EPYC, AMD EPYC 9755, Intel Xeon).", "relaxations of a reference crystal or molecule in each functional, in our DFT code, 10 runs (1 to 8 atoms): 5 to 40 s each on 8 vCPUs (AMD EPYC, Intel Xeon).", "a search for single sites' forms with the learned potential PET-OMat-S 1.0, which only proposes structures, 3 runs (128 atoms): 91 to 422 s each on 4 vCPUs (AMD EPYC).", "r²SCAN relaxations of one site, in our DFT code, 3 runs (128 atoms): 115 to 785 s each on 8 vCPUs (AMD EPYC, Intel Xeon).", "a search for forms and paths with the learned potential PET-OMat-S 1.0, which only proposes structures (129 atoms): 1,203 s on 8 vCPUs (Intel Xeon).", "a stretch of the search for the lowest path, which is many r²SCAN relaxations and elastic bands, in our DFT code, 5 runs (129 atoms): 3 to 5,998 s each on 16 vCPUs (AMD EPYC, Intel Xeon)."]}